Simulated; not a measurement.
{"series": "Re clusters on W(110), with half a layer of O in threefold hollows (2×1)", "what_changes": "the number of atoms", "about": "These values are gathered from the members' own records, and the series may have further members that aren't given here. A pair of members is compared in the methods that have both. The methods disagree on it if two put it in opposite orders, each by more than any stated margin, and it's otherwise too close to tell if one is within that margin. Signs are counted likewise. A percentage is null where the mean size is within the margin. Agreement between methods doesn't show that they're right.", "quantities": [{"quantity": "energy per atom over the bulk metal, in eV", "methods_and_checks": ["Slab DFT in our DFT code, on the lowest flat and heaped clusters that a search with learned potentials and DFT found. Each semilocal method relaxed those, and any hybrid's or VASP's values are single points. A positive binding is a gain. One that breaks or much stretches a bond of the slab counts as reacted, and is used only where no other was found, or where most clusters react. A cluster is heaped if an atom sits on top of others, or stands over 1.2 Å above one and clearly further from the slab, so an upright one counts. Any other is called flat, and can be tilted, puckered or even three-dimensional. Either may be a saddle. This method missed our own marks against measurements. In r²SCAN+rVV10, dimers' binding on metals had a median error of 47% (0.09 eV; always guessing the measured median gives 34%), too strong in 6 of 14, with the right sign in 10 of 11 changes over 0.1 eV. Lone atoms' binding, nearly all on metals, had a median error of 26% (0.53 eV; always guessing the measured median gives 15%), too strong in 21 of 26, with the right sign in 48 of 62 changes over 0.1 eV. Whether the flat cluster of six is the lower gave the observed wetting in 50 of 59 pairs, and wrongly said 'wets' in 9 and 'does not wet' in 0, while guessing that metals alone are wetted gets 50. No nitride, silica or passivated face was among these. The search can miss a form's lowest cluster, and the slab, its mesh or a sheet's cell can be too small. A search of twice the effort from another seed, on 25 random pairs whose surface mostly stays intact, ended over 0.1 eV lower for 8 of 129 structures and as much higher for 1 (by at most 1.2 eV, or 11% of that one's binding against free atoms). It found 6 forms that the first hadn't, and missed 3. With a denser mesh (and a metal one layer thicker) or a wider sheet, the binding per atom of 12 clusters of four against free atoms moved by at most 0.09 eV (2%). Heaped less flat moved by at most 0.11 eV (10% of its mean size), but for one case whose new search missed the lowest heap, by 2.0 eV."], "members": [{"member": "2 atoms", "note": "The surface reacts, and a lower structure may well have been missed.", "r²SCAN+rVV10": 1.65, "RPBE": 1.34, "PBEsol": 1.66}, {"member": "3 atoms", "note": "The surface reacts, and a lower structure may well have been missed.", "r²SCAN+rVV10": 1.47, "RPBE": 1.25, "PBEsol": 1.49}], "agreement": {"margin": 0.04, "all methods": {"on_each_member's_sign": {"agree": 2, "disagree": 0}, "on_each_pair's_order": {"agree": 1, "disagree": 0}}, "RPBE against r²SCAN+rVV10": {"on_each_member's_sign": {"agree": 2, "disagree": 0}, "on_each_pair's_order": {"agree": 1, "disagree": 0}, "mean_difference": -0.265, "mean_absolute_difference_as_percent_of_the_mean_size": 17.0, "mean_absolute_difference_in_changes_between_members_as_percent_of_their_mean_size": 50.0}, "PBEsol against r²SCAN+rVV10": {"on_each_member's_sign": {"agree": 2, "disagree": 0}, "on_each_pair's_order": {"agree": 1, "disagree": 0}, "mean_difference": 0.015, "mean_absolute_difference_as_percent_of_the_mean_size": 1.0, "mean_absolute_difference_in_changes_between_members_as_percent_of_their_mean_size": 5.6}}}]}